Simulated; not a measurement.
{"material": "P6₃/mmc WS₂(0001) on Fm-3m KI(100)", "family": "junctions of semiconductors and insulators", "design": {"substrate": "KI", "film": "WS2", "fit": 1}, "method": "One abrupt interface between two stoichiometric slabs in vacuum, at 0 K, with the film strained to the substrate. Indices are on the axes of each space group's standard setting. Each crystal was relaxed beforehand in r²SCAN+rVV10 in VASP. The learned potential PET-MAD ranked its faces and endings, and with D3 chose the arrangement, and but for magnetic metals and some other magnets set the film's thinning and inner displacements and each slab's far face, which DFT holds as they are. r²SCAN+rVV10 in our DFT code (PAW, 480 eV, dipole correction) relaxed up to 6 Å on each side of the interface, and the same atoms of each slab alone, for up to three pairs of endings. The values are those of the pair with the highest work of separation less the cost of its two cuts, which is the potential's less what the bare slabs gain in DFT. Band edges are those of the unstrained bulk crystals in HSE06, plus any spin–orbit shift from r²SCAN in VASP, lined up by the atoms' potentials in each slab's middle, and followed to the interface along any field there.", "check_against_measurements": {"summary": "The valence offsets were compared with published measurements on 103 pairs, whatever face was measured, and the conduction offsets on 40, many of them derived from measured gaps. They were 0.91 and 0.93 eV off (root mean square). Half of the valence offsets were within 0.38 eV, but 19 missed by over 1 eV, and the worst by 3.9 eV. Sorted afterwards, those with a face that is said to be made neutral by a partly filled plane, or with a warning of a field, did no better than predicting no change, and those with a gap of over 6 eV were about 1.2 eV off. The work and the dipole are unchecked. About a fifth of the library was added after this comparison: most of its magnets, ordered alloys and semimetals, every crystal of over 24 atoms, and those with Pr, Nd or a noble gas.", "properties": {"valence offset": {"bar": "missed, with a mean error in a change of 0.92 eV, against a bar of 0.35 and 1.76 for predicting no change", "least_change_taken_as_resolved": "0.95 eV"}, "conduction offset": {"bar": "missed, with a mean error in a change of 0.70 eV, against a bar of 0.35 and 1.42 for predicting no change", "least_change_taken_as_resolved": "0.95 eV"}}}, "known_limit": "Our DFT code often warns that a k-mesh, which is shifted off Γ, lacks the crystal's symmetry. For 107 bulk crystals with that warning, the HSE06 gaps were within 0.1 eV of VASP's. Its effect on the slabs is untested.", "warnings": ["Nothing tests how far the two crystals would react in time, or whether this interface could be grown. Other faces, endings or oxygen contents can give very different values."], "substrate": {"formula": "KI", "space_group": "Fm-3m", "lattice_lengths_A": [7.013, 7.013, 7.013], "face": "(100)", "cells_in_the_ending": 1, "outer_planes_before_relaxing": "KI, KI at 3.5 Å", "on_the_relaxed_bare_face": "each element's outermost atom lies at a depth of 0.0 Å for I and 0.1 Å for K", "hse06_gap_eV": 4.71, "r2scan_rvv10_gap_without_spin_orbit_coupling_eV": 4.57, "spin_orbit_coupling_included": true, "bare_ionisation_energy_eV": 5.89, "bare_electron_affinity_eV": 1.18}, "film": {"formula": "WS2", "space_group": "P6_3/mmc", "lattice_lengths_A": [3.167, 3.167, 12.419], "face": "(0001)", "cells_in_the_ending": 1, "outer_planes_before_relaxing": "S, W at 1.6 Å", "on_the_relaxed_bare_face": "each element's outermost atom lies at a depth of 0.0 Å for S and 1.6 Å for W", "note": "The lattice lengths are the unstrained crystal's, and the bare levels the strained film's.", "hse06_gap_eV": 1.5, "r2scan_rvv10_gap_without_spin_orbit_coupling_eV": 1.11, "spin_orbit_coupling_included": true, "bare_ionisation_energy_eV": 5.29, "bare_electron_affinity_eV": 3.78}, "fit": "15 cells of WS₂(0001) on 5 of KI(100), with [25-70] along [01-3], in 123.0 Å² and 240 atoms; the film is strained by −1.0% and −4.7% in the plane and +2.0% along its normal", "values": {"valence_offset_eV": 0.68, "conduction_offset_eV": -2.53, "work_of_separation_J_per_m2": 0.23, "shortest_distance_across_A": 3.54, "interface_dipole_eV": 0.08, "alignment": "straddling (type I), with the lower conduction edge in WS₂ and the higher valence edge in WS₂"}, "standard_errors": {}, "definitions": {"valence_offset_eV": "The film's valence edge less the substrate's.", "conduction_offset_eV": "The film's conduction edge less the substrate's.", "work_of_separation_J_per_m2": "The energy to part the interface into two relaxed slabs, with the film still strained.", "shortest_distance_across_A": "The shortest distance between an atom of the substrate and one of the film.", "interface_dipole_eV": "How far joining raises the film's levels against the substrate's, from where a common vacuum level puts them."}, "search": ["the learned potential PET-MAD, with D3's dispersion, relaxed 32 placings, and has a work of separation of 0.32 J/m² for this one", "KI ends, before relaxing and in one cell of its face, in KI, KI at 3.5 Å", "WS₂ ends, before relaxing and in one cell of its face, in S, W at 1.6 Å"], "other_endings": [], "bonding": "shortest distance across 3.54 Å (S–K, the film's atom first); contacts within 1.17 times their covalent radii and 0.7 Å of both atoms' shortest: S–K 2.4 per nm² at 3.54–3.57 Å", "structure": {"cell_A": [[4.959, 9.918, 0.0], [-9.918, 4.959, 0.0], [0.0, 0.0, 56.0]], "symbols": "K I K I K I K I K I K I K I K I K I K I K I K I K I K I K I K I K I K I K I K I K I K I K I K I K I K I K I K I K I K I S W S S W S S W S S W S S W S S W S S W S S W S S W S S W S S W S S W S S W S S W S S W S S W S S W S S W S S W S S W S S W S S W S S W S S W S S W S S W S S W S S W S S W S S W S S W S S W S S W S S W S S W S S W S S W S S W S S W S S W S S W S S W S S W S S W S S W S S W S S W S S W S S W S S W S S W S S W S S W S S W S S W S S W S S W S S W S S W S S W S", "substrate_atoms": 60, "positions_from_the_learned_potential_A": [[-2.48, 7.44, 6.57], [-4.96, 4.96, 6.54], [-4.95, 4.97, 10.05], [-2.48, 7.44, 10.06], [-2.48, 7.44, 13.56], [-4.96, 4.96, 13.56], [-4.96, 4.96, 17.07], [-2.48, 7.44, 17.07], [-2.49, 7.44, 20.57], [-4.97, 4.96, 20.56], [-4.98, 5.0, 24.21], [-2.49, 7.48, 23.95], [-2.48, 12.4, 6.57], [-4.96, 9.92, 6.54], [-4.95, 9.93, 10.05], [-2.48, 12.4, 10.06], [-2.48, 12.4, 13.56], [-4.96, 9.92, 13.56], [-4.96, 9.92, 17.07], [-2.48, 12.4, 17.07], [-2.49, 12.39, 20.57], [-4.97, 9.92, 20.56], [-4.99, 9.92, 24.25], [-2.5, 12.42, 23.95], [-7.44, 7.44, 6.57], [-9.92, 4.96, 6.54], [-9.91, 4.97, 10.05], [-7.44, 7.44, 10.06], [-7.44, 7.44, 13.56], [0.0, 0.0, 13.56], [0.0, 0.0, 17.07], [-7.44, 7.44, 17.07], [-7.45, 7.44, 20.57], [4.95, 9.92, 20.56], [-4.97, 14.84, 24.2], [-7.46, 7.43, 23.96], [2.48, 7.44, 6.57], [0.0, 4.96, 6.54], [0.01, 4.97, 10.05], [2.48, 7.44, 10.06], [2.48, 7.44, 13.56], [0.0, 4.96, 13.56], [0.0, 4.96, 17.07], [2.48, 7.44, 17.07], [2.47, 7.43, 20.56], [-0.02, 4.95, 20.56], [-0.05, 4.93, 24.23], [2.45, 7.4, 23.93], [-2.48, 2.48, 6.57], [0.0, 9.92, 6.54], [0.01, 9.93, 10.05], [-2.48, 2.48, 10.06], [-2.48, 2.48, 13.56], [0.0, 9.92, 13.56], [0.0, 9.92, 17.07], [-2.48, 2.48, 17.07], [-2.49, 2.47, 20.57], [-0.01, 9.92, 20.56], [-0.01, 9.94, 24.26], [-2.51, 2.47, 23.97], [-5.42, 8.83, 49.46], [-3.76, 9.39, 47.87], [-5.43, 8.83, 46.27], [-3.7, 9.41, 43.22], [-5.37, 8.85, 41.63], [-3.7, 9.41, 40.03], [-5.36, 8.86, 36.88], [-3.7, 9.41, 35.28], [-5.37, 8.86, 33.69], [-3.62, 9.45, 30.63], [-5.28, 8.89, 29.03], [-3.61, 9.44, 27.44], [-2.45, 8.17, 49.46], [-0.79, 8.73, 47.87], [-2.45, 8.17, 46.27], [-0.73, 8.75, 43.22], [-2.39, 8.19, 41.63], [-0.73, 8.75, 40.03], [-2.39, 8.2, 36.88], [-0.73, 8.75, 35.28], [-2.39, 8.2, 33.69], [-0.64, 8.78, 30.65], [-2.31, 8.23, 29.04], [-0.63, 8.79, 27.46], [0.53, 7.51, 49.46], [2.19, 8.07, 47.87], [0.52, 7.51, 46.27], [2.25, 8.09, 43.22], [0.58, 7.53, 41.63], [2.25, 8.09, 40.03], [0.59, 7.54, 36.88], [2.25, 8.09, 35.28], [0.58, 7.54, 33.69], [2.34, 8.12, 30.65], [0.67, 7.57, 29.06], [2.34, 8.13, 27.47], [-7.41, 6.52, 49.46], [-5.74, 7.07, 47.87], [-7.41, 6.52, 46.27], [-5.68, 7.09, 43.22], [-7.35, 6.54, 41.63], [-5.69, 7.09, 40.03], [-7.35, 6.55, 36.88], [-5.68, 7.1, 35.28], [-7.35, 6.55, 33.69], [-5.6, 7.13, 30.63], [-7.26, 6.58, 29.04], [-5.59, 7.13, 27.44], [-4.43, 5.86, 49.46], [-2.77, 6.41, 47.87], [-4.44, 5.86, 46.27], [-2.71, 6.43, 43.22], [-4.37, 5.88, 41.63], [-2.71, 6.43, 40.03], [-4.37, 5.89, 36.88], [-2.71, 6.44, 35.28], [-4.37, 5.88, 33.69], [-2.63, 6.47, 30.65], [-4.29, 5.91, 29.05], [-2.62, 6.46, 27.46], [-1.45, 5.2, 49.46], [0.21, 5.75, 47.87], [-1.46, 5.2, 46.27], [0.27, 5.77, 43.22], [-1.4, 5.22, 41.63], [0.27, 5.77, 40.03], [-1.4, 5.22, 36.88], [0.27, 5.78, 35.28], [-1.4, 5.22, 33.69], [0.36, 5.81, 30.65], [-1.31, 5.25, 29.06], [0.35, 5.81, 27.46], [1.52, 4.54, 49.46], [-6.74, 10.05, 47.87], [1.52, 4.54, 46.27], [-6.68, 10.07, 43.22], [1.58, 4.56, 41.63], [-6.68, 10.07, 40.03], [1.58, 4.56, 36.88], [-6.68, 10.08, 35.28], [1.58, 4.56, 33.69], [-6.58, 10.1, 30.63], [1.66, 4.59, 29.04], [-6.59, 10.11, 27.44], [-4.43, 14.12, 49.46], [-7.73, 4.76, 47.87], [-4.44, 14.12, 46.27], [-7.67, 4.78, 43.22], [-4.37, 14.14, 41.63], [-7.67, 4.78, 40.03], [-4.37, 14.15, 36.88], [-7.67, 4.79, 35.28], [-4.37, 14.15, 33.69], [-7.58, 4.82, 30.63], [-4.28, 14.18, 29.04], [-7.58, 4.82, 27.44], [-6.41, 3.54, 49.46], [-4.75, 4.1, 47.87], [-6.42, 3.54, 46.27], [-4.69, 4.12, 43.22], [-6.36, 3.56, 41.63], [-4.69, 4.12, 40.03], [-6.36, 3.57, 36.88], [-4.69, 4.13, 35.28], [-6.36, 3.57, 33.69], [-4.61, 4.16, 30.64], [-6.27, 3.6, 29.04], [-4.6, 4.15, 27.45], [-3.44, 2.88, 49.46], [-1.78, 3.44, 47.87], [-3.44, 2.88, 46.27], [-1.72, 3.46, 43.22], [-3.38, 2.9, 41.63], [-1.72, 3.46, 40.03], [-3.38, 2.91, 36.88], [-1.72, 3.46, 35.28], [-3.38, 2.91, 33.69], [-1.63, 3.49, 30.65], [-3.29, 2.94, 29.05], [-1.62, 3.5, 27.46], [-0.46, 2.22, 49.46], [1.2, 2.78, 47.87], [-0.47, 2.22, 46.27], [1.26, 2.8, 43.22], [-0.41, 2.24, 41.63], [1.26, 2.8, 40.03], [-0.41, 2.25, 36.88], [1.26, 2.8, 35.28], [-0.41, 2.25, 33.69], [1.35, 2.83, 30.64], [-0.32, 2.28, 29.05], [1.34, 2.84, 27.45], [-3.44, 11.15, 49.46], [-1.78, 11.7, 47.87], [-3.44, 11.15, 46.27], [-1.72, 11.72, 43.22], [-3.38, 11.17, 41.63], [-1.72, 11.72, 40.03], [-3.38, 11.17, 36.88], [-1.72, 11.73, 35.28], [-3.38, 11.17, 33.69], [-1.64, 11.76, 30.64], [-3.3, 11.2, 29.04], [-1.62, 11.75, 27.46], [-0.46, 10.49, 49.46], [1.2, 11.04, 47.87], [-0.47, 10.49, 46.27], [1.26, 11.06, 43.22], [-0.41, 10.51, 41.63], [1.26, 11.06, 40.03], [-0.41, 10.51, 36.88], [1.26, 11.07, 35.28], [-0.41, 10.51, 33.69], [1.34, 11.1, 30.65], [-0.32, 10.54, 29.06], [1.34, 11.09, 27.46], [2.51, 9.83, 49.46], [-0.79, 0.46, 47.87], [2.51, 9.83, 46.27], [-0.73, 0.48, 43.22], [2.57, 9.84, 41.63], [-0.73, 0.48, 40.03], [2.57, 9.85, 36.88], [-0.73, 0.49, 35.28], [2.57, 9.85, 33.69], [-0.63, 0.52, 30.64], [2.65, 9.88, 29.06], [-0.65, 0.53, 27.46], [-6.41, 11.81, 49.46], [-4.75, 12.36, 47.87], [-6.42, 11.81, 46.27], [-4.69, 12.38, 43.22], [-6.36, 11.83, 41.63], [-4.69, 12.38, 40.03], [-6.36, 11.84, 36.88], [-4.69, 12.39, 35.28], [-6.36, 11.84, 33.69], [-4.6, 12.42, 30.63], [-6.27, 11.87, 29.04], [-4.61, 12.42, 27.44]], "relaxed_positions_A": [[-2.48, 7.44, 6.57], [-4.96, 4.96, 6.54], [-4.95, 4.97, 10.05], [-2.48, 7.44, 10.06], [-2.48, 7.44, 13.56], [-4.96, 4.96, 13.56], [-4.96, 4.96, 17.07], [-2.48, 7.44, 17.07], [-2.49, 7.44, 20.54], [-4.97, 4.96, 20.56], [-4.97, 4.97, 24.04], [-2.49, 7.47, 23.99], [-2.48, 12.4, 6.57], [-4.96, 9.92, 6.54], [-4.95, 9.93, 10.05], [-2.48, 12.4, 10.06], [-2.48, 12.4, 13.56], [-4.96, 9.92, 13.56], [-4.96, 9.92, 17.07], [-2.48, 12.4, 17.07], [-2.49, 12.4, 20.55], [-4.97, 9.92, 20.57], [-4.98, 9.92, 24.08], [-2.51, 12.42, 24.01], [-7.44, 7.44, 6.57], [-9.92, 4.96, 6.54], [-9.91, 4.97, 10.05], [-7.44, 7.44, 10.06], [-7.44, 7.44, 13.56], [0.0, 0.0, 13.56], [0.0, 0.0, 17.07], [-7.44, 7.44, 17.07], [-7.44, 7.44, 20.54], [4.95, 9.92, 20.56], [-4.98, 14.87, 24.04], [-7.44, 7.43, 24.0], [2.48, 7.44, 6.57], [0.0, 4.96, 6.54], [0.01, 4.97, 10.05], [2.48, 7.44, 10.06], [2.48, 7.44, 13.56], [0.0, 4.96, 13.56], [0.0, 4.96, 17.07], [2.48, 7.44, 17.07], [2.47, 7.43, 20.53], [-0.02, 4.95, 20.56], [-0.03, 4.95, 24.04], [2.45, 7.4, 23.98], [-2.48, 2.48, 6.57], [0.0, 9.92, 6.54], [0.01, 9.93, 10.05], [-2.48, 2.48, 10.06], [-2.48, 2.48, 13.56], [0.0, 9.92, 13.56], [0.0, 9.92, 17.07], [-2.48, 2.48, 17.07], [-2.49, 2.48, 20.54], [-0.01, 9.92, 20.58], [-0.02, 9.93, 24.08], [-2.51, 2.47, 24.01], [-5.39, 8.85, 49.56], [-3.73, 9.4, 47.96], [-5.39, 8.85, 46.37], [-3.67, 9.42, 43.32], [-5.33, 8.87, 41.72], [-3.67, 9.42, 40.13], [-5.33, 8.87, 36.98], [-3.67, 9.43, 35.38], [-5.33, 8.87, 33.79], [-3.62, 9.45, 30.66], [-5.28, 8.89, 29.07], [-3.61, 9.45, 27.47], [-2.41, 8.19, 49.56], [-0.75, 8.74, 47.96], [-2.42, 8.19, 46.37], [-0.69, 8.76, 43.32], [-2.36, 8.2, 41.72], [-0.69, 8.76, 40.13], [-2.35, 8.21, 36.98], [-0.69, 8.77, 35.38], [-2.36, 8.21, 33.79], [-0.64, 8.78, 30.68], [-2.31, 8.23, 29.07], [-0.64, 8.79, 27.48], [0.56, 7.52, 49.56], [2.22, 8.08, 47.96], [0.56, 7.52, 46.37], [2.28, 8.1, 43.32], [0.62, 7.54, 41.72], [2.28, 8.1, 40.13], [0.62, 7.55, 36.98], [2.28, 8.1, 35.38], [0.62, 7.55, 33.79], [2.34, 8.12, 30.68], [0.67, 7.57, 29.08], [2.33, 8.13, 27.5], [-7.37, 6.53, 49.56], [-5.71, 7.09, 47.96], [-7.38, 6.53, 46.37], [-5.65, 7.11, 43.32], [-7.32, 6.55, 41.72], [-5.65, 7.11, 40.13], [-7.31, 6.56, 36.98], [-5.65, 7.11, 35.38], [-7.32, 6.56, 33.79], [-5.6, 7.13, 30.67], [-7.26, 6.58, 29.07], [-5.59, 7.13, 27.47], [-4.4, 5.87, 49.56], [-2.74, 6.42, 47.96], [-4.4, 5.87, 46.37], [-2.67, 6.45, 43.32], [-4.34, 5.89, 41.72], [-2.68, 6.45, 40.13], [-4.34, 5.9, 36.98], [-2.68, 6.45, 35.38], [-4.34, 5.9, 33.79], [-2.63, 6.47, 30.68], [-4.29, 5.92, 29.08], [-2.62, 6.46, 27.49], [-1.42, 5.21, 49.56], [0.24, 5.76, 47.96], [-1.43, 5.21, 46.37], [0.3, 5.78, 43.32], [-1.36, 5.23, 41.72], [0.3, 5.78, 40.13], [-1.36, 5.24, 36.98], [0.3, 5.79, 35.38], [-1.36, 5.24, 33.79], [0.36, 5.81, 30.68], [-1.31, 5.25, 29.09], [0.35, 5.81, 27.49], [1.56, 4.55, 49.56], [-6.7, 10.06, 47.96], [1.55, 4.55, 46.37], [-6.64, 10.08, 43.32], [1.61, 4.57, 41.72], [-6.64, 10.08, 40.13], [1.61, 4.58, 36.98], [-6.64, 10.09, 35.38], [1.61, 4.58, 33.79], [-6.59, 10.1, 30.67], [1.66, 4.59, 29.08], [-6.59, 10.11, 27.47], [-4.4, 14.14, 49.56], [-7.69, 4.77, 47.96], [-4.4, 14.14, 46.37], [-7.63, 4.79, 43.32], [-4.34, 14.16, 41.72], [-7.63, 4.79, 40.13], [-4.34, 14.16, 36.98], [-7.63, 4.8, 35.38], [-4.34, 14.16, 33.79], [-7.58, 4.82, 30.66], [-4.29, 14.18, 29.07], [-7.58, 4.82, 27.47], [-6.38, 3.56, 49.56], [-4.72, 4.11, 47.96], [-6.38, 3.56, 46.37], [-4.66, 4.13, 43.32], [-6.32, 3.58, 41.72], [-4.66, 4.13, 40.13], [-6.32, 3.58, 36.98], [-4.66, 4.14, 35.38], [-6.32, 3.58, 33.79], [-4.61, 4.15, 30.67], [-6.27, 3.6, 29.07], [-4.6, 4.15, 27.48], [-3.4, 2.9, 49.56], [-1.74, 3.45, 47.96], [-3.41, 2.9, 46.37], [-1.68, 3.47, 43.32], [-3.35, 2.92, 41.72], [-1.68, 3.47, 40.13], [-3.35, 2.92, 36.98], [-1.68, 3.48, 35.38], [-3.35, 2.92, 33.79], [-1.63, 3.49, 30.68], [-3.29, 2.94, 29.08], [-1.63, 3.5, 27.49], [-0.43, 2.24, 49.56], [1.23, 2.79, 47.96], [-0.43, 2.23, 46.37], [1.29, 2.81, 43.32], [-0.37, 2.25, 41.72], [1.29, 2.81, 40.13], [-0.37, 2.26, 36.98], [1.29, 2.82, 35.38], [-0.37, 2.26, 33.79], [1.35, 2.83, 30.68], [-0.32, 2.28, 29.08], [1.34, 2.84, 27.49], [-3.4, 11.16, 49.56], [-1.74, 11.71, 47.96], [-3.41, 11.16, 46.37], [-1.68, 11.74, 43.32], [-3.35, 11.18, 41.72], [-1.68, 11.73, 40.13], [-3.35, 11.19, 36.98], [-1.68, 11.74, 35.38], [-3.35, 11.19, 33.79], [-1.64, 11.76, 30.67], [-3.3, 11.21, 29.07], [-1.62, 11.75, 27.49], [-0.43, 10.5, 49.56], [1.23, 11.05, 47.96], [-0.43, 10.5, 46.37], [1.29, 11.07, 43.32], [-0.37, 10.52, 41.72], [1.29, 11.07, 40.13], [-0.37, 10.53, 36.98], [1.29, 11.08, 35.38], [-0.37, 10.53, 33.79], [1.34, 11.1, 30.68], [-0.32, 10.54, 29.09], [1.34, 11.09, 27.49], [2.55, 9.84, 49.56], [-0.75, 0.47, 47.96], [2.54, 9.84, 46.37], [-0.69, 0.5, 43.32], [2.6, 9.86, 41.72], [-0.69, 0.49, 40.13], [2.6, 9.86, 36.98], [-0.69, 0.5, 35.38], [2.6, 9.86, 33.79], [-0.63, 0.52, 30.67], [2.65, 9.88, 29.09], [-0.65, 0.52, 27.48], [-6.38, 11.82, 49.56], [-4.72, 12.38, 47.96], [-6.38, 11.82, 46.37], [-4.66, 12.4, 43.32], [-6.32, 11.84, 41.72], [-4.66, 12.4, 40.13], [-6.32, 11.85, 36.98], [-4.66, 12.4, 35.38], [-6.32, 11.85, 33.79], [-4.6, 12.42, 30.67], [-6.27, 11.87, 29.08], [-4.61, 12.42, 27.47]], "largest_force_eV_per_A": 0.024}, "run_times": ["structure search with the learned potential PET-MAD and D3 (240 atoms): 274 s on 16 vCPUs (AMD EPYC).", "r²SCAN+rVV10 potentials and edges of a bulk crystal in our DFT code, 2 runs (2 to 6 atoms): 4 to 7 s each on 16 vCPUs (AMD EPYC).", "HSE06 band edges of a bulk crystal in our DFT code, 2 runs (2 to 6 atoms): 7 to 10 s each on 16 vCPUs (AMD EPYC).", "r²SCAN+rVV10 relaxation of a slab in our DFT code, 3 runs (60 to 240 atoms): 46 to 908 s each on 16 vCPUs (AMD EPYC).", "r²SCAN+rVV10 single point of a slab in our DFT code, 3 runs (60 to 240 atoms): 32 to 311 s each on 16 vCPUs (AMD EPYC)."]}